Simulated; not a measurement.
{"property": "cleavage", "host": "Ge", "host_structure": "diamond-cubic", "plane": "(3 1 1)", "series": ["The cleavage of diamond-cubic Ge", "The cleavage of diamond-cubic crystals on (3 1 1)"], "definition": "The work of separation is the energy to part the crystal at a cut, per unit area, and so is the sum of the two new faces' energies. The rigid one moves the two sides apart with no atom relaxed, and the traction is its slope with the opening. The cut is the one with the lowest relaxed work that was found in the plane's own cell, and the lowest work also counts any wider cell that was searched. Griffith's toughness is the stress intensity at which a sharp mode-I crack on this plane releases the lowest work, by anisotropic elasticity in plane strain. It is given as a range over the directions of the crack's front. It leaves out lattice trapping and plastic flow, so a ductile metal's real toughness is far higher. The z axis is the plane's normal, so a slab's upper face is (3 1 1).", "method": "r²SCAN in VASP 6.6.1 (a patched build), on 22 atoms that are 18.8 Å thick, in a cell of 4.02 × 6.96 Å at 73°, with about 12.5 Å of vacuum once they're apart. The learned potential PET-MAD ranked 3 cuts of the plane's own cell, and searched the lowest for other forms, in 66 relaxations from shakes and bursts of heat. It searched 2 doubled cells and the 2×2 one likewise, for reconstructions and stepped cuts, in 3792 more. r²SCAN then relaxed the starts that are listed, and every value and structure here is DFT's. No atom was added or removed, and a reconstruction of a longer period would be missed. Proposed forms in which a layer peels off, or a whole dense plane of a clean face slides onto other sites, were left out, since in a metastable crystal they begin another phase. The slab's middle, with 6 of its atoms, was held as in the crystal. The rest was relaxed on 20 k-points, and the energy is on 45 k-points, with Gaussian smearing of 0.1 eV and, where its faces differ, a dipole correction. A relaxation had that only if the slab has a gap and its two vacuum levels differ by over 1 eV. The closed cell has the same points in the plane, and its cut was opened by lengthening its third vector, with fewer points along that as it opens. All values are from plane waves to 600 eV and the PAW dataset Ge_d_GW. Stresses were corrected for the basis's Pulay stress. Moments, parallel on each face, were tried on the atoms that lose bonds, in the rigid cut and in any low slab with a gap under 0.6 eV. A magnetic state is given if it's over 4 meV lower, so where moments are just setting in, a traction can be too high by a few per cent of the peak. PBEsol and r²SCAN+rVV10 repeated the key energies, and the traction at r²SCAN's peak, as single points on its structures, strained to their own lattices, but for r²SCAN+rVV10, which is on r²SCAN's. HSE06 repeated the relaxed work on the unstrained structures and 8 k-points, with r²SCAN's change to the finer mesh added. The other functionals had the starting moments of r²SCAN's magnetic states, and tried no others. Bader's charges are from critic2. In Si's buckled faces they make the raised atoms positive, though those are usually held to take the electrons, so they aren't a measure of how the dangling bonds are filled. Neighbours are listed out to 3.00 Å, or to 1.22 times the nearest one's distance if that is more, and gaps are those on the k-mesh. There is no spin–orbit coupling, zero-point motion or temperature.", "known_errors": "On the cases calculated so far, the main method missed its check against published measurements, most of them taken from abstracts or at second hand: Griffith's toughness was off by 31% (0.18 MPa√m) at the median of 37 measured planes of brittle crystals, and too low in 25, and the order was right in 92% of the pairs whose measurements differ by over 30%. The plane of lowest toughness was one that is seen to cleave most readily in 36 of 47 crystals. In a sample of planes, a finer k-mesh or a thicker slab moved the work by under 1%, but by 3% where a face reconstructs deeply. Single points in a second code, our DFT code, on the same structures gave most works within 2%, and all within about 4%. With dispersion a slab still attracts its images: twice the vacuum raised such functionals' works by up to 0.013 J/m², which is 3% of a layered crystal's. A harder search of the wider cells was then added wherever a wider form competes, except in metallic elements, but such a plane may have a still lower one. The traction is that of the cut of the lowest rigid work, and on the learned potential another cut's peak is over 10% lower in 4% of planes.", "doubts": ["Some of these results are doubtful; see the notes after them."], "rigid_work_of_separation_J_per_m2": {"r2SCAN": 3.32, "PBEsol": 3.15, "r2SCAN+rVV10": 3.61}, "relaxed_work_of_separation_J_per_m2": {"r2SCAN": 2.66, "PBEsol": 2.43, "r2SCAN+rVV10": 2.94, "HSE06": 2.74}, "relaxed_work_of_separation_in_a_wider_cell_J_per_m2": {"r2SCAN": 2.23, "PBEsol": 2.02, "r2SCAN+rVV10": 2.51}, "agreement_on_the_lowest_work": "The methods span 0.49 J/m², or 22% of their mean size.", "peak_traction_GPa": {"r2SCAN": 21.4, "PBEsol": 19.8, "r2SCAN+rVV10": 22.1}, "agreement_on_the_traction": "The methods span 2.3 GPa, or 11% of their mean size.", "opening_at_the_peak_r2SCAN_ang": 0.76, "Griffith_toughness_r2SCAN_MPa_sqrt_m": [0.54, 0.55], "stiffness_along_the_normal_r2SCAN_GPa": 141, "cut": {"bonds_broken_in_the_cell": "3 Ge–Ge of 2.46 Å", "outermost_atoms": "1 Ge on both faces", "gap_between_its_atomic_planes_ang": 0.43, "bonds_broken_per_nm2": 11.2, "rigid_work_per_broken_bond_r2SCAN_eV": 1.85}, "perfect_crystal_r2SCAN": {"space_group": "Fd-3m (227)", "conventional_cell_to_which_the_indices_refer": {"a_ang": 5.681}, "gap_eV": 0.31, "atoms": [{"element": "Ge", "neighbours_ang": "4 Ge at 2.460", "bader_charge_e": 0.0}]}, "rigid_opening_r2SCAN": {"columns": ["opening_ang", "energy_J_per_m2", "traction_GPa", "gap_eV", "largest_moment_muB"], "rows": ["0 | 0.0 | 0.02 | 0.31 | –", "0.15 | 0.077 | 9.5 | 0.17 | –", "0.3 | 0.268 | 15.5 | 0.02 | –", "0.45 | 0.529 | 18.9 | 0.1 | –", "0.6 | 0.83 | 20.8 | 0.0 | –", "0.76 | 1.17 | 21.4 | 0.0 | –", "0.8 | 1.256 | 21.4 | 0.0 | –", "1.05 | 1.777 | 19.8 | 0.0 | –", "1.4 | 2.381 | 13.5 | 0.0 | –", "1.9 | 2.818 | 5.78 | 0.0 | –", "2.6 | 3.104 | 3.21 | 0.0 | –", "3.6 | 3.275 | 0.69 | 0.0 | 0.11", "apart | 3.321 | – | 0.0 | 0.14"]}, "starts_on_the_coarser_mesh_r2SCAN": [{"start": "the rigid cut", "work_J_per_m2": 2.66, "ended": "as the one given"}, {"start": "the rigid cut", "cut": {"bonds_broken_in_the_cell": "3 Ge–Ge of 2.46 Å", "outermost_atoms": "1 Ge on both faces", "gap_between_its_atomic_planes_ang": 1.28}, "work_J_per_m2": 2.72}, {"start": "a shake of the best", "work_J_per_m2": 2.66}, {"start": "the potential's lowest", "cells": 4, "cut": "another, which is stepped", "work_J_per_m2": 2.23, "ended": "as the one given"}, {"start": "the potential's lowest", "cells": 4, "cut": "another, which is stepped", "work_J_per_m2": 2.44}, {"start": "the potential's lowest", "cells": 2, "work_J_per_m2": 2.55}, {"start": "a shake of the best", "cells": 4, "cut": "another, which is stepped", "work_J_per_m2": 2.23}], "relaxed_slab_r2SCAN": {"slab_gap_eV": 0.0, "work_function_eV": 4.45, "outermost_atoms_of_either_face": [{"element": "Ge", "depth_ang": 0.0, "moved_outwards_ang": -0.42, "moved_sideways_ang": 0.72, "neighbours_ang": "2 Ge at 2.524, 1 Ge at 2.924", "bader_charge_e": 0.1}, {"element": "Ge", "depth_ang": 0.77, "moved_outwards_ang": 0.1, "moved_sideways_ang": 0.0, "neighbours_ang": "3 Ge at 2.526, 1 Ge at 2.703", "bader_charge_e": -0.09}, {"element": "Ge", "depth_ang": 1.19, "moved_outwards_ang": 0.1, "moved_sideways_ang": 0.25, "neighbours_ang": "2 Ge at 2.465, 1 Ge at 2.703, 1 Ge at 2.924", "bader_charge_e": 0.02}], "structure": {"cell_ang": [[4.017, 0.0, 0.0], [2.009, 6.661, 0.0], [0.0, 0.0, 30.9]], "atoms_ang": ["Ge 0.000 1.928 6.670", "Ge 4.017 -6.055 7.439", "Ge 2.009 -2.063 7.862", "Ge 6.026 -9.059 9.251", "Ge 4.017 -4.850 9.664", "Ge 8.034 -12.113 10.957", "Ge 6.026 -7.866 11.388", "Ge 10.043 -15.139 12.675", "Ge 8.034 -10.901 13.101", "Ge 12.051 -18.168 14.386", "Ge 10.043 -13.929 14.814", "Ge 14.060 -21.196 16.099", "Ge 12.051 -16.957 16.527", "Ge 16.068 -24.224 17.812", "Ge 14.060 -19.986 18.239", "Ge 18.077 -27.258 19.525", "Ge 16.068 -23.011 19.957", "Ge 20.085 -30.274 21.249", "Ge 18.077 -26.065 21.662", "Ge 22.094 -33.061 23.051", "Ge 20.085 -29.070 23.474", "Ge 24.102 -37.052 24.244"]}}, "slab_in_the_wider_cell_r2SCAN": {"cell": "8.03 × 13.92 Å at 73°", "sort": "a stepped cut, which shares the atoms otherwise between the sides", "slab_gap_eV": 0.09, "work_function_eV": 4.63, "outermost_atoms_of_the_upper_face": [{"element": "Ge", "depth_ang": 0.0, "neighbours_ang": "2 Ge at 2.562, 1 Ge at 2.681", "bader_charge_e": 0.15}, {"element": "Ge", "depth_ang": 0.88, "neighbours_ang": "1 Ge at 2.474, 1 Ge at 2.506, 1 Ge at 2.597", "bader_charge_e": 0.07}, {"element": "Ge", "depth_ang": 0.98, "neighbours_ang": "1 Ge at 2.523, 2 Ge at 2.625", "bader_charge_e": 0.1}, {"element": "Ge", "depth_ang": 1.08, "neighbours_ang": "2 Ge at 2.547, 1 Ge at 2.593", "bader_charge_e": 0.11}, {"element": "Ge", "depth_ang": 1.18, "neighbours_ang": "1 Ge at 2.474, 1 Ge at 2.509, 1 Ge at 2.560, 1 Ge at 2.593", "bader_charge_e": -0.1}], "outermost_atoms_of_the_lower_face": [{"element": "Ge", "depth_ang": 0.0, "neighbours_ang": "1 Ge at 2.430, 1 Ge at 2.510, 1 Ge at 2.523", "bader_charge_e": 0.02}, {"element": "Ge", "depth_ang": 0.07, "neighbours_ang": "1 Ge at 2.458, 1 Ge at 2.513, 1 Ge at 2.524", "bader_charge_e": 0.06}, {"element": "Ge", "depth_ang": 0.41, "neighbours_ang": "1 Ge at 2.576, 1 Ge at 2.589, 1 Ge at 2.748", "bader_charge_e": 0.16}, {"element": "Ge", "depth_ang": 0.62, "neighbours_ang": "1 Ge at 2.458, 1 Ge at 2.468, 1 Ge at 2.510", "bader_charge_e": 0.0}, {"element": "Ge", "depth_ang": 0.91, "neighbours_ang": "2 Ge at 2.428, 1 Ge at 2.462", "bader_charge_e": -0.02}], "structure": {"cell_ang": [[8.034, 0.0, 0.0], [4.017, 13.323, 0.0], [0.0, 0.0, 31.3]], "atoms_ang": ["Ge 1.064 -3.427 6.889", "Ge 6.185 0.889 7.900", "Ge 6.688 -3.104 6.265", "Ge 9.834 0.943 7.878", "Ge -0.044 2.286 6.680", "Ge 2.059 8.050 7.173", "Ge 4.008 2.005 7.553", "Ge 6.000 7.685 6.332", "Ge 3.914 -6.244 7.842", "Ge 8.025 -2.379 9.629", "Ge 8.121 -6.426 7.781", "Ge 12.051 -2.368 9.482", "Ge 1.978 -1.586 8.255", "Ge 4.018 4.451 8.478", "Ge 6.076 -1.664 8.245", "Ge 8.033 4.521 8.280", "Ge 5.960 -9.089 9.772", "Ge 10.018 -5.397 11.334", "Ge 10.108 -9.106 9.773", "Ge 14.025 -5.393 11.342", "Ge 3.990 -4.858 9.969", "Ge 6.046 1.814 10.210", "Ge 7.989 -4.917 9.958", "Ge 10.050 1.829 10.208", "Ge 8.047 -12.152 11.425", "Ge 12.044 -8.458 13.102", "Ge 12.064 -12.197 11.439", "Ge 16.061 -8.459 13.096", "Ge 6.012 -7.807 11.835", "Ge 8.064 -1.283 11.855", "Ge 10.038 -7.814 11.831", "Ge 12.068 -1.264 11.742", "Ge 10.038 -15.157 13.096", "Ge 14.060 -11.506 14.814", "Ge 14.103 -15.159 13.104", "Ge 18.077 -11.506 14.814", "Ge 8.034 -10.901 13.530", "Ge 10.043 -4.239 13.530", "Ge 12.051 -10.901 13.530", "Ge 14.060 -4.239 13.530", "Ge 12.051 -18.168 14.814", "Ge 16.068 -14.534 16.527", "Ge 16.068 -18.168 14.814", "Ge 20.085 -14.534 16.527", "Ge 10.043 -13.929 15.243", "Ge 12.051 -7.267 15.243", "Ge 14.060 -13.929 15.243", "Ge 16.068 -7.267 15.243", "Ge 14.060 -21.196 16.527", "Ge 18.080 -17.584 18.215", "Ge 18.077 -21.196 16.527", "Ge 22.084 -17.571 18.232", "Ge 12.051 -16.957 16.955", "Ge 14.060 -10.295 16.955", "Ge 16.068 -16.957 16.955", "Ge 18.077 -10.295 16.955", "Ge 16.065 -24.209 18.220", "Ge 20.110 -20.680 19.953", "Ge 20.083 -24.214 18.296", "Ge 24.131 -20.664 19.912", "Ge 14.070 -20.014 18.674", "Ge 16.068 -13.310 18.694", "Ge 18.108 -20.015 18.669", "Ge 20.085 -13.280 18.659", "Ge 18.058 -27.148 20.005", "Ge 22.152 -23.622 21.812", "Ge 22.109 -27.188 19.986", "Ge 26.075 -23.535 21.903", "Ge 16.108 -23.092 20.400", "Ge 18.055 -16.300 20.295", "Ge 20.080 -23.074 20.526", "Ge 21.991 -16.250 20.307", "Ge 20.008 -30.197 21.453", "Ge 24.152 -26.725 23.949", "Ge 24.028 -30.339 21.586", "Ge 28.159 -27.072 23.026", "Ge 17.957 -26.081 22.309", "Ge 20.124 -19.422 22.025", "Ge 22.303 -26.150 22.294", "Ge 24.116 -19.284 21.929", "Ge 22.076 -33.014 23.335", "Ge 26.197 -30.667 25.028", "Ge 26.155 -32.839 23.457", "Ge 30.298 -30.554 24.143", "Ge 20.051 -29.423 23.822", "Ge 23.088 -21.808 23.358", "Ge 24.379 -29.306 23.845", "Ge 25.491 -22.139 24.053"]}}, "notes_on_the_results": {"doubts": ["From either of two starts, a single point for PBEsol's value kept under half the moments of the state that it repeats, so it may be another magnetic state's.", "HSE06 wasn't run in the wider cell."]}, "run_times": ["r²SCAN relaxation of the crystal, in VASP (2 atoms): 154 s on 16 vCPUs (AMD EPYC).", "a search of cuts and their faces on the learned potential PET-MAD (22 atoms): 212 s on 16 vCPUs (AMD EPYC).", "r²SCAN relaxation of a slab, in VASP, 2 runs (22 atoms): 4,284 to 5,963 s each on 16 vCPUs (AMD EPYC).", "r²SCAN trial of moments, in VASP, 2 runs (22 atoms): 2,018 to 2,342 s each on 16 vCPUs (AMD EPYC).", "r²SCAN relaxation of a slab, from a shake, in VASP (22 atoms): 7,056 s on 16 vCPUs (AMD EPYC).", "r²SCAN single point of a slab, in VASP, 5 runs (22 atoms): 421 to 3,080 s each on 16 vCPUs (AMD EPYC).", "r²SCAN single point of the closed cell, in VASP, 2 runs (22 atoms): 212 to 1,328 s each on 16 vCPUs (AMD EPYC, Intel Xeon).", "r²SCAN single point of a partly opened cut, in VASP, 11 runs (22 atoms): 1,152 to 4,714 s each on 16 vCPUs (AMD EPYC, Intel Xeon).", "PBEsol relaxation of the crystal, in VASP (2 atoms): 26 s on 16 vCPUs (AMD EPYC).", "PBEsol single point of the closed cell, in VASP (22 atoms): 335 s on 16 vCPUs (AMD EPYC).", "PBEsol single point of a slab, in VASP, 3 runs (22 atoms): 1,029 to 1,690 s each on 16 vCPUs (AMD EPYC, Intel Xeon).", "PBEsol single point of a partly opened cut, in VASP (22 atoms): 757 s on 16 vCPUs (AMD EPYC).", "r²SCAN+rVV10 single point of the closed cell, in VASP (22 atoms): 902 s on 16 vCPUs (Intel Xeon).", "r²SCAN+rVV10 single point of a slab, in VASP, 2 runs (22 atoms): 1,425 to 3,229 s each on 16 vCPUs (AMD EPYC).", "r²SCAN+rVV10 single point of a partly opened cut, in VASP (22 atoms): 2,021 s on 16 vCPUs (Intel Xeon).", "HSE06 single point of the closed cell, in VASP (22 atoms): 1,886 s on 32 vCPUs (AMD EPYC).", "HSE06 single point of a slab, in VASP (22 atoms): 2,554 s on 32 vCPUs (AMD EPYC).", "a search of faces in a wider cell on the learned potential PET-MAD, 6 runs (44 to 88 atoms): 571 to 12,318 s each on 16 vCPUs (AMD EPYC, Intel Xeon).", "r²SCAN relaxation of a slab, in VASP, 10 runs (44 to 88 atoms): 3,376 to 19,427 s each on 32 vCPUs (AMD EPYC, Intel Xeon).", "r²SCAN trial of moments, in VASP, 5 runs (44 to 88 atoms): 4,122 to 13,564 s each on 32 vCPUs (AMD EPYC, Intel Xeon).", "r²SCAN relaxation of a slab, from a shake, in VASP (88 atoms): 13,849 s on 32 vCPUs (AMD EPYC).", "r²SCAN single point of a slab, in VASP, 2 runs (88 atoms): 8,556 to 17,985 s each on 32 vCPUs (AMD EPYC).", "PBEsol single point of a slab, in VASP, 2 runs (88 atoms): 7,398 to 18,831 s each on 32 vCPUs (AMD EPYC).", "r²SCAN+rVV10 single point of a slab, in VASP, 2 runs (88 atoms): 11,624 to 12,733 s each on 32 vCPUs (AMD EPYC).", "r²SCAN phonons and stiffness of the unstrained crystal, in VASP (32 atoms): 3,230 s on 32 vCPUs (AMD EPYC)."]}